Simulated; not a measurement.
{"formula": "LaCuZnAs2", "space_group": "P3m1", "property": "band gap", "method": {"name": "HSE06, without phonons or spin–orbit coupling, but for the values that name the coupling", "program": "dft", "known_error": "In our tests on 80 compounds of Cu or Ag, HSE06 missed the measured gap by 0.35 eV on average, and was usually too narrow."}, "structure": {"cell": {"a": 4.194, "c": 6.946}, "sites": [["La", "1a", 0, 0, 0], ["Cu", "1b", "1/3", "2/3", 0.3428], ["Zn", "1c", "2/3", "1/3", 0.6093], ["As", "1b", "1/3", "2/3", 0.7192], ["As", "1c", "2/3", "1/3", 0.2527]], "relaxed_in": "r²SCAN", "starting_structure": "a guess, made by putting other elements into another crystal's structure, and relaxing or resizing it with learned potentials"}, "values": {"band_gap_eV": 0.46, "gap_type": "indirect", "valence_top_at": "Γ", "conduction_bottom_at": "L", "least_direct_gap_eV": 1.08, "least_direct_gap_at": "Γ", "band_gap_with_spin_orbit_eV": 0.41}, "ground_state": {"method": "r²SCAN", "program": "dft", "energy_above_hull_meV_per_atom": 2, "band_gap_eV": 0.29, "magnetic_order": "none"}, "notes_on_the_results": {"notes": ["The gap with spin–orbit coupling is HSE06's, less the 0.05 eV that the coupling takes from the gap in r²SCAN on this structure."]}, "run_times": {"this_property": ["HSE06 single point with band energies (5 atoms, 196 k-points, bands at 3 k-points): 28 s on 16 vCPUs (AMD EPYC).", "r²SCAN+SOC single point with band energies (5 atoms, 196 k-points, with a search for the band edges over many further k-points): 10 s on 16 vCPUs (AMD EPYC).", "Together these used 10 vCPU-minutes.", "Of these, the runs added for a study of the band edges with spin–orbit coupling (methods run: r²SCAN+SOC) used 2.7 vCPU-minutes.", "A calculation may also rest on runs that weren't added for it."]}}